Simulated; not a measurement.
{"formula": "FrLuHgS3", "space_group": "Cmcm", "property": "relaxed structure and formation energy", "method": {"name": "r²SCAN+rVV10", "program": "dft", "known_error": "On compounds with a large volume per atom in our tests, it missed measured formation enthalpies by 0.06 eV per atom and volumes by 1.7% on average."}, "notes": ["A learned potential took the relaxation's first steps, and DFT finished it. No distortion of lower symmetry was looked for, except any that an order of spins or orbitals brings, so the crystal may be unstable against one.", "The values with spin–orbit coupling rest on a further run, with no atom moved. All the others leave it out.", "The hull is built from a list of measured and predicted phases of these elements, in the same method. Most of those were relaxed by a learned potential and then loosely by DFT, which in a few left the potential's cell as it was.", "A label such as S1 counts that element's sites, in the structure's order.", "Our list of phases has no other structure of this formula, so none was compared.", "Nearly all the compounds of Fr from which the hull is built are copies of like elements' compounds, so a missing competing phase is likelier than usual.", "Francium has no stable isotope, so this crystal is radioactive.", "The gap in r²SCAN+rVV10 is typically 20 to 30% too narrow, by our tests."], "structure": {"cell": {"a": 4.044, "b": 15.748, "c": 10.547}, "sites": [["Fr", "4c", 0, 0.2641, 0.25], ["Lu", "4a", 0, 0, 0], ["Hg", "4c", 0, 0.5574, 0.25], ["S", "4c", 0, 0.9497, 0.25], ["S", "8f", 0, 0.3856, 0.5339]], "relaxed_in": "r²SCAN+rVV10", "before_relaxation": {"source": "a guess, made by putting other elements into a structure that a learned potential had relaxed, and scaling its cell", "space_group": "Cmcm", "cell": {"a": 4.128, "b": 15.712, "c": 10.672}, "sites": [["Fr", "4c", 0, 0.2666, 0.25], ["Lu", "4a", 0, 0, 0], ["Hg", "4c", 0, 0.5546, 0.25], ["S", "4c", 0, 0.9486, 0.25], ["S", "8f", 0, 0.3852, 0.5379]]}}, "values": {"formation_energy_eV_per_atom": -1.461, "energy_above_hull_meV_per_atom": 19, "band_gap_eV": 2.31, "gap_is_direct": true, "least_direct_gap_eV": 2.31, "density_g_per_cm3": 6.87, "volume_Å3_per_atom": 27.99, "magnetic_order": "none", "formation_energy_with_spin_orbit_eV_per_atom": -1.469, "band_gap_with_spin_orbit_eV": 2.29, "least_direct_gap_with_spin_orbit_eV": 2.29, "dimensions_of_bonding": 3, "is_polar": false, "nearest_neighbours_Å": {"Hg–S": 2.45, "Lu–S": 2.73, "Fr–S": 3.55}, "neighbours": {"Fr": "8 S (4 at 3.55 and 4 at 3.85 Å) and 2 Hg at 3.83 Å", "Lu": "6 S (4 at 2.73 and 2 at 2.75 Å) [LuS₆ octahedron, angles 84 to 96°]", "Hg": "4 S (2 at 2.45 and 2 at 2.64 Å) [HgS₄, with angles of 100, 104 and 137°]", "S1": "2 Hg at 2.64 Å, 2 Lu at 2.75 Å and 2 Fr at 3.55 Å", "S2": "1 Hg at 2.45 Å, 2 Lu at 2.73 Å and 3 Fr (1 at 3.55 and 2 at 3.85 Å)"}, "shortest_distances_of_other_pairs_Å": {"Lu–Hg": 3.44}, "lowest_mixture_of_other_formulas": [{"formula": "Fr2Hg3S4", "space_group": "Ibam", "share_of_atoms": 0.5, "formation_energy_eV_per_atom": -0.722, "structure_is_by_analogy": true}, {"formula": "FrLu7S11", "space_group": "Cmce", "share_of_atoms": 0.352, "formation_energy_eV_per_atom": -2.311, "structure_is_by_analogy": true}, {"formula": "FrLuS2", "space_group": "P6_3/mmc", "share_of_atoms": 0.148, "formation_energy_eV_per_atom": -2.07, "structure_is_by_analogy": true}], "energy_above_that_mixture_meV_per_atom": 19}, "notes_on_the_results": {"notes": ["Through its 6 S, Lu shares edges with 2 Lu and 4 Hg, and corners with 2 Lu (Lu–S–Lu 147°). Through its 4 S, Hg shares edges with 4 Lu, and corners with 2 Hg (Hg–S–Hg 100°). That count leaves out Fr.", "The formation energy is relative to bcc Fr (a calculated form, as the solid has never been made), hcp Lu (ferromagnetic in r²SCAN+rVV10, unlike the real metal; the moments lower that metal by about 25 meV per Lu atom), solid Hg and orthorhombic S₈.", "No moments survive from a start with parallel spins.", "The band gap is direct, at Γ."]}, "run_times": {"relaxation_and_ground_state": ["The learned potential PET-MAD, first guess at the structure, which DFT may not use (12 atoms): 15 s on 4 vCPUs (AMD EPYC).", "r²SCAN+rVV10 single point, 3 runs (12 atoms): from 37 s (24 k-points) to 1.7 min (48 k-points, spin-polarised) on 4 vCPUs (Intel Xeon), summing to 3.3 min.", "r²SCAN+rVV10 relaxation (12 atoms, 48 k-points, 6 steps): 65 s on 16 vCPUs (Intel Xeon).", "r²SCAN+rVV10 single point with band energies (12 atoms, 48 k-points, bands at 52 k-points): 27 s on 16 vCPUs (Intel Xeon).", "r²SCAN+rVV10 single point with band energies (12 atoms, 48 k-points, bands at 4 k-points): 45 s on 4 vCPUs (Intel Xeon).", "r²SCAN+rVV10+SOC single point with band energies (12 atoms, 24 k-points, bands at 7 k-points): 84 s on 16 vCPUs (Intel Xeon).", "Together these used 64 vCPU-minutes."]}}